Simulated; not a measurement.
{"formula": "Bi3ZrNbO9", "space_group": "P2_1", "property": "effective masses", "method": {"name": "r²SCAN without spin–orbit coupling or phonons, as the bare bands' conductivity masses, averaged over each edge's carriers at 300 K", "program": "The DFT code and BoltzTraP2 26.3.1"}, "notes": ["A carrier's mass is the harmonic mean over directions.", "The distance to the next band is the least at one k-point, among the states within 0.1 eV of the edge.", "Spin–orbit coupling on its heavy atoms can change the masses markedly.", "Values are capped at 50 mₑ. A heavier mass is only rough, and the interpolation's noise can make it far too light.", "Coordinates of k are in the reciprocal axes of the conventional cell.", "The remaining notes are on the crystal's structure and ground state.", "With spin–orbit coupling a gap in r²SCAN is usually too narrow, so it needn't be nearer the real one than the gap without."], "caution": "Some of these results are doubtful; see the notes after them.", "values": {"electron_mass_mₑ": 0.72, "electron_masses_by_direction_mₑ": {"along b": 0.53, "at 7° from a": 0.59, "at 7° from the normal to the ab plane": 1.9}, "electron_density_of_states_mass_mₑ": 0.71, "effective_density_of_conduction_states_at_300_K_per_cm3": 1.5e+19, "conduction_bottom_at": "zone-boundary point k = (0, 0, 0.5)", "distance_to_the_next_conduction_band_eV": 0.02, "hole_mass_mₑ": 3.7, "hole_masses_by_direction_mₑ": {"along a": 1.8, "along b": 3.8, "normal to the ab plane": "over 50"}, "hole_density_of_states_mass_mₑ": 5.8, "effective_density_of_valence_states_at_300_K_per_cm3": 3.5e+20, "valence_top_at": "near k = (0.26, 0, −0.24)", "distance_to_the_next_valence_band_eV": 0.09}, "structure": {"cell": {"a": 5.5, "b": 5.569, "c": 13.308, "beta": 101.78}, "sites": [["Bi", "2a", 0.0132, 0, 0.095], ["Bi", "2a", 0.2584, 0.0152, 0.4969], ["Bi", "2a", 0.4248, 0.9689, 0.9002], ["Zr", "2a", 0.3341, 0.5731, 0.6727], ["Nb", "2a", 0.161, 0.5743, 0.3253], ["O", "2a", 0.0227, 0.5733, 0.1883], ["O", "2a", 0.0187, 0.8117, 0.6253], ["O", "2a", 0.0905, 0.2978, 0.6253], ["O", "2a", 0.2269, 0.7754, 0.9984], ["O", "2a", 0.2618, 0.2717, 1.0003], ["O", "2a", 0.3358, 0.6021, 0.8212], ["O", "2a", 0.338, 0.618, 0.5023], ["O", "2a", 0.3464, 0.89, 0.332], ["O", "2a", 0.467, 0.4039, 0.3306]], "relaxed_in": "r²SCAN", "starting_structure": "a guess, made by putting other elements into another crystal's structure, and relaxing or resizing it with learned potentials"}, "ground_state": {"method": "r²SCAN", "program": "dft", "energy_above_hull_meV_per_atom": 5, "magnetic_order": "none"}, "notes_on_the_results": {"notes": ["Holes, whose edge lies at a point near k = (0.26, 0, −0.24): 1.81 mₑ along a, 3.81 along b and 180 normal to the ab plane, with a harmonic mean of 3.65. Their density-of-states mass, with all bands and valleys, is 5.76 mₑ. At the edge's own wavevector, the next band lies 0.33 eV lower. Among the states within 0.1 eV of the edge, that vertical distance falls to about 0.09 eV.", "HSE06 puts the valence top near k = (0.5, 0.34, 0), so the holes' masses may differ from these.", "The remaining notes are on the crystal's structure and ground state.", "Without spin–orbit coupling, a wide gap in r²SCAN of an oxide of Bi is typically within about 10% of the measured edge of absorption."], "on_the_method": {"known_error": "We have no test on bands as narrow as its holes', whose masses depend strongly on the functional, and whose real carriers often hop as small polarons."}}, "run_times": {"this_property": ["r²SCAN single point with band energies, 5 runs (28 atoms, 30 k-points): from 21 s (bands at 45 k-points) to 1.9 min (bands at 277 k-points) on 16 vCPUs (AMD EPYC), summing to 7.2 min.", "r²SCAN single point with band energies (28 atoms, 30 k-points, bands at 1 k-point): 37 s on 4 vCPUs (AMD EPYC).", "BoltzTraP2, band interpolation and Boltzmann transport (28 atoms, 10 bands, 539 irreducible k-points): 6 s on 4 vCPUs (AMD EPYC).", "Together these used 2.0 vCPU-hours."]}}